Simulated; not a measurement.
{"series": "Wet etching by HF₂⁻, with 3 further water molecules: Si–SiH₃, with H or OH on the centre", "what_changes": "the number of OH groups on the centre", "about": "These values are gathered from the members' own records, and the series may have further members that aren't given here. A pair of members is compared in the methods that have both. The methods disagree on it if two put it in opposite orders, each by more than any stated margin, and it's otherwise too close to tell if one is within that margin. Signs are counted likewise. A percentage is null where the mean size is within the margin. Agreement between methods doesn't show that they're right.", "quantities": [{"quantity": "the free-energy barrier at 25 °C, in kJ/mol, as the largest rise from the separate reactants, their complex or an intermediate", "methods_and_checks": ["Each cluster is a free molecule, whose name gives the bond that breaks after a dash, or as atoms 1 and 2 of its SMILES, and one step's rate isn't a film's etch rate. The functionals' values are def2-TZVPD single points by PySCF 2.15.1, in SMD water unless another continuum is named, on B3LYP-D4's structures, which a learned potential proposed, and with B3LYP-D4's vibrations. Any CCSD(T) is Psi4 1.11's DLPNO, with MP2's correction to the basis limit and ωB97M-V's solvation. The separate reactants are the cluster alone, and the etchant with its waters, each at 1 mol/L but for water, which is pure. Every method's barrier is along the path whose top is the lowest found by ωB97M-V, though it may start from a minimum beside that path, and every method's highest free energy is on that same path, which needn't be the lowest by the other methods. These calculations missed their check against measurements. ωB97M-V's barriers are 13 kJ/mol (17%) off on average for molecules in water, and order 49 of 53 clearly different pairs rightly, but its differences are about as far off as the measured ones are large. Against films' etch rates it's 27 kJ/mol (30%) off for Si, Ge and their compounds, and 44 (54%) too low for metals' oxides. It orders only 24 of 35 clear pairs of films rightly, and wrongly makes nitride faster than silica in dilute HF, and Ge slower than Si in H₂O₂."], "members": [{"member": "SiH₃–SiH₃", "note": "Associative.", "ωB97M-V": 98.6, "PBE0-D3(BJ)": 106.8, "r²SCAN-D4": 99.5, "LC-ωPBE-D3(BJ)": 122.9, "CCSD(T)": 115.2, "ωB97M-V in C-PCM": 97.6}, {"member": "SiH₂(OH)–SiH₃", "note": "Associative.", "ωB97M-V": 69.8, "PBE0-D3(BJ)": 70.0, "r²SCAN-D4": 62.4, "LC-ωPBE-D3(BJ)": 90.7, "CCSD(T)": 83.1, "ωB97M-V in C-PCM": 63.4}, {"member": "SiH(OH)₂–SiH₃", "note": "Associative.", "ωB97M-V": 61.2, "PBE0-D3(BJ)": 64.2, "r²SCAN-D4": 55.4, "LC-ωPBE-D3(BJ)": 87.0, "CCSD(T)": 70.9, "ωB97M-V in C-PCM": 58.0}, {"member": "Si(OH)₃–SiH₃", "note": "Associative.", "ωB97M-V": 56.5, "PBE0-D3(BJ)": 57.8, "r²SCAN-D4": 54.4, "LC-ωPBE-D3(BJ)": 79.4, "CCSD(T)": 67.9, "ωB97M-V in C-PCM": 53.1}], "agreement": {"margin": 4.0, "all methods": {"on_each_member's_sign": {"agree": 4, "disagree": 0}, "on_each_pair's_order": {"agree": 4, "disagree": 0, "too_close_to_tell": 2}}, "PBE0-D3(BJ) against ωB97M-V": {"on_each_member's_sign": {"agree": 4, "disagree": 0}, "on_each_pair's_order": {"agree": 6, "disagree": 0}, "mean_difference": 3.18, "mean_absolute_difference_as_percent_of_the_mean_size": 4.4, "mean_absolute_difference_in_changes_between_members_as_percent_of_their_mean_size": 19.1}, "r²SCAN-D4 against ωB97M-V": {"on_each_member's_sign": {"agree": 4, "disagree": 0}, "on_each_pair's_order": {"agree": 5, "disagree": 0, "too_close_to_tell": 1}, "mean_difference": -3.6, "mean_absolute_difference_as_percent_of_the_mean_size": 5.7, "mean_absolute_difference_in_changes_between_members_as_percent_of_their_mean_size": 21.2}, "LC-ωPBE-D3(BJ) against ωB97M-V": {"on_each_member's_sign": {"agree": 4, "disagree": 0}, "on_each_pair's_order": {"agree": 5, "disagree": 0, "too_close_to_tell": 1}, "mean_difference": 23.5, "mean_absolute_difference_as_percent_of_the_mean_size": 32.8, "mean_absolute_difference_in_changes_between_members_as_percent_of_their_mean_size": 11.9}, "CCSD(T) against ωB97M-V": {"on_each_member's_sign": {"agree": 4, "disagree": 0}, "on_each_pair's_order": {"agree": 5, "disagree": 0, "too_close_to_tell": 1}, "mean_difference": 12.8, "mean_absolute_difference_as_percent_of_the_mean_size": 17.8, "mean_absolute_difference_in_changes_between_members_as_percent_of_their_mean_size": 16.8}, "ωB97M-V in C-PCM against ωB97M-V": {"on_each_member's_sign": {"agree": 4, "disagree": 0}, "on_each_pair's_order": {"agree": 6, "disagree": 0}, "mean_difference": -3.5, "mean_absolute_difference_as_percent_of_the_mean_size": 4.9, "mean_absolute_difference_in_changes_between_members_as_percent_of_their_mean_size": 12.2}}}, {"quantity": "the path's highest free energy above the separate reactants at 25 °C, in kJ/mol", "methods_and_checks": ["Each cluster is a free molecule, whose name gives the bond that breaks after a dash, or as atoms 1 and 2 of its SMILES, and one step's rate isn't a film's etch rate. The functionals' values are def2-TZVPD single points by PySCF 2.15.1, in SMD water unless another continuum is named, on B3LYP-D4's structures, which a learned potential proposed, and with B3LYP-D4's vibrations. Any CCSD(T) is Psi4 1.11's DLPNO, with MP2's correction to the basis limit and ωB97M-V's solvation. The separate reactants are the cluster alone, and the etchant with its waters, each at 1 mol/L but for water, which is pure. Every method's barrier is along the path whose top is the lowest found by ωB97M-V, though it may start from a minimum beside that path, and every method's highest free energy is on that same path, which needn't be the lowest by the other methods. These calculations missed their check against measurements. ωB97M-V's barriers are 13 kJ/mol (17%) off on average for molecules in water, and order 49 of 53 clearly different pairs rightly, but its differences are about as far off as the measured ones are large. Against films' etch rates it's 27 kJ/mol (30%) off for Si, Ge and their compounds, and 44 (54%) too low for metals' oxides. It orders only 24 of 35 clear pairs of films rightly, and wrongly makes nitride faster than silica in dilute HF, and Ge slower than Si in H₂O₂."], "members": [{"member": "SiH₃–SiH₃", "ωB97M-V": 98.6, "PBE0-D3(BJ)": 106.8, "r²SCAN-D4": 99.5, "LC-ωPBE-D3(BJ)": 122.9, "CCSD(T)": 115.2, "ωB97M-V in C-PCM": 97.6}, {"member": "SiH₂(OH)–SiH₃", "ωB97M-V": 69.8, "PBE0-D3(BJ)": 70.0, "r²SCAN-D4": 62.4, "LC-ωPBE-D3(BJ)": 90.7, "CCSD(T)": 83.1, "ωB97M-V in C-PCM": 63.4}, {"member": "SiH(OH)₂–SiH₃", "ωB97M-V": 61.2, "PBE0-D3(BJ)": 64.2, "r²SCAN-D4": 55.4, "LC-ωPBE-D3(BJ)": 87.0, "CCSD(T)": 70.9, "ωB97M-V in C-PCM": 58.0}, {"member": "Si(OH)₃–SiH₃", "ωB97M-V": 56.5, "PBE0-D3(BJ)": 57.8, "r²SCAN-D4": 54.4, "LC-ωPBE-D3(BJ)": 79.4, "CCSD(T)": 67.9, "ωB97M-V in C-PCM": 53.1}], "agreement": {"margin": 4.0, "all methods": {"on_each_member's_sign": {"agree": 4, "disagree": 0}, "on_each_pair's_order": {"agree": 4, "disagree": 0, "too_close_to_tell": 2}}, "PBE0-D3(BJ) against ωB97M-V": {"on_each_member's_sign": {"agree": 4, "disagree": 0}, "on_each_pair's_order": {"agree": 6, "disagree": 0}, "mean_difference": 3.18, "mean_absolute_difference_as_percent_of_the_mean_size": 4.4, "mean_absolute_difference_in_changes_between_members_as_percent_of_their_mean_size": 19.1}, "r²SCAN-D4 against ωB97M-V": {"on_each_member's_sign": {"agree": 4, "disagree": 0}, "on_each_pair's_order": {"agree": 5, "disagree": 0, "too_close_to_tell": 1}, "mean_difference": -3.6, "mean_absolute_difference_as_percent_of_the_mean_size": 5.7, "mean_absolute_difference_in_changes_between_members_as_percent_of_their_mean_size": 21.2}, "LC-ωPBE-D3(BJ) against ωB97M-V": {"on_each_member's_sign": {"agree": 4, "disagree": 0}, "on_each_pair's_order": {"agree": 5, "disagree": 0, "too_close_to_tell": 1}, "mean_difference": 23.5, "mean_absolute_difference_as_percent_of_the_mean_size": 32.8, "mean_absolute_difference_in_changes_between_members_as_percent_of_their_mean_size": 11.9}, "CCSD(T) against ωB97M-V": {"on_each_member's_sign": {"agree": 4, "disagree": 0}, "on_each_pair's_order": {"agree": 5, "disagree": 0, "too_close_to_tell": 1}, "mean_difference": 12.8, "mean_absolute_difference_as_percent_of_the_mean_size": 17.8, "mean_absolute_difference_in_changes_between_members_as_percent_of_their_mean_size": 16.8}, "ωB97M-V in C-PCM against ωB97M-V": {"on_each_member's_sign": {"agree": 4, "disagree": 0}, "on_each_pair's_order": {"agree": 6, "disagree": 0}, "mean_difference": -3.5, "mean_absolute_difference_as_percent_of_the_mean_size": 4.9, "mean_absolute_difference_in_changes_between_members_as_percent_of_their_mean_size": 12.2}}}]}